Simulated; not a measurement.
{"reaction": "Al(CH3CH(CH3)O)(CH3)2 + Br → Al(CH3C(CH3)O)(CH3)2 + HBr", "what": "Abstraction in the gas: Br takes H from C.", "abbreviations": {"CH3CH(CH3)O": "isopropoxide"}, "about": "One reaction of two uncharged molecules in the gas. The first is a precursor for atomic layer or chemical vapour deposition, a fragment of one or the product of its earlier exchanges, and the other a co-reactant, etchant, by-product or radical that it may meet. Such reactions run where doses overlap, and are only analogues of those on a surface. The reaction was listed by rule, so the same pair may react faster in another way, and its molecules may never have been made. Each is taken as a monomer, though some, such as BH3 and many of Al's, dimerise. Formulas show which atoms are joined, and no multiple bonds.", "method": {"program": "PySCF 2.15.1, in Gaussian basis sets with density fitting. Elements beyond Kr have scalar-relativistic core potentials, and lighter ones no relativity.", "search": "The learned potential OrbMol-v2 searched each molecule's shapes, conformers and spins. It sought the path from random guesses with the bonds half made, and by drawing the free molecules together, and followed each saddle down on both sides. Isomers of one complex are taken to interconvert freely.", "structures": "The lowest few forms of each molecule and the lowest path's saddles were relaxed in ωB97X-D3(BJ), in def2-TZVP with def2-SVP on C and H. So were that path's intermediates, and the reactants' complex and the deepest one where the potential binds them by over 34 kJ/mol, in one whole spin. That functional also gave the harmonic vibrations (by finite differences), the dipoles, the Mayer bond orders and the Hirshfeld charges, whose free atoms are spherical, spin-restricted Hartree–Fock ones.", "energies": "Single points on those structures in def2-TZVPD, with no counterpoise correction. ωB97M-V is the main method, and each molecule has the spin that is lowest in it. Open shells are unrestricted, and so is a singlet saddle, pair's complex or molecule with a partly filled d shell, where ωB97X-D3(BJ) finds that lower. Those states were tested for stability only in that functional, from which the others start. The d⁰ molecules of Cr, Ru and Os were tested too, unless a doubt says otherwise, but are taken as open shells only where all four functionals prefer that by 8 kJ/mol or more, since exact exchange favours it. Other singlet molecules are restricted and untested. r²SCAN has no exact exchange, and usually puts barriers too low. Spin–orbit coupling is left out, but for the levels of free O, OH and halogen atoms, which are from separate first-order PBE0 runs in our DFT code.", "CCSD(T)": "On restricted Hartree–Fock orbitals with a frozen core, in def2-TZVPP, plus MP2's change on going to def2-QZVPP. It isn't extrapolated to a complete basis. Transition metals' outer s and p shells, and the d shells of Ga to Br and In to I, are correlated in these valence bases with no counterpoise correction, which overbinds their saddles and complexes (by up to 26 kJ/mol, or 39%, in a few tests in MP2).", "thermal_terms": "Ideal gases at 1 bar, of rigid rotors with unscaled harmonic vibrations, each in one conformer. The entropy of modes under about 100 cm⁻¹ is damped by Grimme's formula. All the methods share these terms.", "rates": "Transition-state theory from the free reactants over each saddle, with Eckart's tunnelling. That is in series with their meeting, as hard spheres 5 Å across, and with the products' parting, by detailed balance with such a meeting (or for a single product, with its falling apart at kT/h). They're forward rates, in the limit of high pressure, with any complex in a steady state. An error of 10 kJ/mol changes one eightfold at 300 °C. The shared entropies' error can be tenfold too, and isn't in the spread."}, "known_errors": ["Against measurements on small molecules, ωB97M-V missed three of our five marks. Its reaction enthalpies are off by 7 kJ/mol on average (8%) in 27 cases with no transition metal, which passed, and by 20 (24%) in 14 with one, which missed. Its 16 rates of abstraction are off threefold on average, which passed. Its 12 other rates are off twentyfold, and their changes between like cases by 106%, which missed. The worst are its only two of transition metals: Ti(NMe2)4 with NH3 is ten million times too slow, for no known reason, and Fe(CO)4 with H2, which changes spin, 20,000 times too fast. Its 20 activation energies are off by 7 kJ/mol (42%), which missed. In that order CCSD(T), which lacks that Ti case, is off by 6%, 16%, elevenfold, eightfold and 21%. Four more cases have no calculated rate. Nearly all the rates are of silanes and germanes, and none is of Mo, W, Ru, Rh or Ir, nor of an exchange between centres, a silylation, an addition to an oxo or a transfer of O.", "In 47 random cases with a rate, most of them small, a separate search from other random starts gave one over ten times higher in 1 (2%), by 300,000 times, and over ten times lower in 2.", "DFT refines only the potential's lowest saddle for a stage, unless that fails. "], "molecules": {"Al(CH3CH(CH3)O)(CH3)2": {"spin": "singlet", "reacting_bonds": ["C–H 1.11 Å, order 0.92"], "charges_e": ["Al +0.61", "C +0.03"], "dipole_D": 0.99, "symmetry_number": 1}, "Br": {"spin": "doublet", "dipole_D": 0.0, "symmetry_number": 1}, "Al(CH3C(CH3)O)(CH3)2": {"spin": "doublet", "charges_e": ["Al +0.62"], "dipole_D": 0.88, "symmetry_number": 1}, "HBr": {"spin": "singlet", "reacting_bonds": ["Br–H 1.42 Å, order 0.99"], "charges_e": ["Br -0.10"], "dipole_D": 0.95, "symmetry_number": 1}}, "reaction_enthalpy_at_298_K_kJ_mol": {"ωB97M-V": 27.4, "PW6B95-D3(BJ)": 14.2, "PBE0-D3(BJ)": 9.3, "r²SCAN-D4": -2.1, "CCSD(T)": 25.2, "range": "29.5 kJ/mol, 189% of their mean size", "signs": "differ"}, "of_which_zero_point_kJ_mol": -20.6, "reaction_entropy_at_298_K_J_mol_K": 29.6, "ωB97M-V_reaction_free_energy_at_1_bar_kJ_mol": {"100 °C": 16.3, "200 °C": 13.0, "300 °C": 9.6, "400 °C": 6.1}, "paths": [{"whole_spin": "doublet", "tries": 76, "path": "The lowest found. A lower one may exist.", "stages": [{"no_barrier": "On the potential the free products can fall together into the reactants' complex with no barrier. ωB97X-D3(BJ) single points at 18 places on that approach, from +3 to -94 kJ/mol over those molecules in their lowest spins, show none over 4 kJ/mol, though one between two of them wouldn't show, and that functional and basis tend to bind more than ωB97M-V does."}], "lowest_complexes_found": [{"what": "the reactants' complex", "enthalpy_over_the_free_reactants_at_298_K_kJ_mol": {"ωB97M-V": -114.9, "PW6B95-D3(BJ)": -130.3, "PBE0-D3(BJ)": -135.0, "r²SCAN-D4": -153.6, "range": "38.7 kJ/mol, 29% of their mean size", "signs": "agree"}, "entropy_at_298_K_J_mol_K": -117.9, "parting": ["C–H 1.11 Å, order 0.92"], "forming": ["Br–H 3.22 Å, order 0.00"], "other_bonds_between_the_two": ["Al–Br 2.28 Å, order 1.07"], "charge_on_the_first_reactants_atoms_e": 0.23, "spin_on_them": 0.96}]}], "rates": {"no_saddle": "The methods enter only by the reaction's free energy, so their agreement says nothing of the rate's error.", "°C": [100, 200, 300, 400], "log10_rate_constant_cm3_per_molecule_and_s": {"ωB97M-V": [-11.8, -10.9, -10.3, -10.0], "PW6B95-D3(BJ)": [-10.1, -9.7, -9.6, -9.5], "PBE0-D3(BJ)": [-9.7, -9.5, -9.5, -9.4], "r²SCAN-D4": [-9.5, -9.4, -9.4, -9.4], "CCSD(T)": [-11.5, -10.7, -10.2, -9.8], "range": [2.3, 1.5, 0.9, 0.6]}, "ωB97M-V_log10_chance_per_collision": [-2.3, -1.4, -0.9, -0.6], "ωB97M-V_limited_at_300_°C_by": "the products' parting, so this is only a ceiling, and the need to line up can make the real rate far lower"}, "doubts": ["Some of these results are doubtful; see the notes after them."], "notes_on_the_results": {"doubts": ["At 100 °C and 1 bar a complex's free energy in ωB97M-V is 71 kJ/mol under both the free reactants' and the products'. So once collisions have cooled it the pair can be held there, and the products may come far more slowly than this rate, which counts only free reactants."]}, "run_times": ["search over shapes, conformers and spins, with the learned potential OrbMol-v2, 3 runs (2 to 20 atoms): 14 to 100 s each on 4 vCPUs (AMD EPYC).", "ωB97X-D3(BJ) relaxations and vibrations, and single points in four functionals, in PySCF, 2 runs (19 to 20 atoms): 726 to 1,784 s each on 8 vCPUs (AMD EPYC).", "ωB97X-D3(BJ) relaxations and vibrations, and single points in four functionals, in PySCF, 2 runs (1 to 2 atoms): 7 to 10 s each on 4 vCPUs (AMD EPYC).", "search for a reaction's path, with the learned potential OrbMol-v2 (21 atoms): 673 s on 16 vCPUs (AMD EPYC).", "ωB97X-D3(BJ) single points along a path, in PySCF (21 atoms): 712 s on 8 vCPUs (AMD EPYC).", "ωB97X-D3(BJ) relaxation of a complex, its vibrations, and single points in four functionals, in PySCF (21 atoms): 2,037 s on 8 vCPUs (AMD EPYC).", "CCSD(T) in a triple-zeta basis, and MP2 in that and a quadruple-zeta one, in PySCF (20 atoms): 2,099 s on 16 vCPUs (Intel Xeon).", "CCSD(T) in a triple-zeta basis, and MP2 in that and a quadruple-zeta one, in PySCF, 2 runs (1 to 2 atoms): 5 to 6 s each on 4 vCPUs (AMD EPYC).", "CCSD(T) in a triple-zeta basis, and MP2 in that and a quadruple-zeta one, in PySCF (19 atoms): 8,367 s on 32 vCPUs (AMD EPYC)."]}